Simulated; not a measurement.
{"series": "Adsorption of trimethylsilyl compounds, Me3SiX, on a free monolayer of WS₂", "what_changes": "the group X", "about": "These values are gathered from the members' own records, and the series may have further members that aren't given here. A pair of members is compared in the methods that have both. The methods disagree on it if two put it in opposite orders, each by more than any stated margin, and it's otherwise too close to tell if one is within that margin. Signs are counted likewise. A percentage is null where the mean size is within the margin. Agreement between methods doesn't show that they're right.", "quantities": [{"quantity": "adsorption energy, in eV", "methods_and_checks": ["Plane-wave PAW DFT, with one adsorbate in a periodic slab's cell. A learned potential proposed the poses, r²SCAN+rVV10 relaxed the best, and the other functionals took its lowest structure, which they relaxed again on metals and left as it was elsewhere, so another form may be lower in them. Each value is for the lowest structure found in which the adsorbate stays whole, counted from the clean slab and the free adsorbate, and is negative for binding. A member that reacted in every start, or in effect in its lowest structure, is missing. Reactions weren't searched for and no barrier was calculated, so a member with no remark on a lower product may be only metastable too. Members can also differ in their cell, as each one's coverage shows, and unlike surfaces in their slab's thickness and in how fully they're ended."], "members": [{"member": "SiHMe3", "note": "0.7 per nm²; no bond to the surface; its class is unchecked against measurements", "r²SCAN+rVV10": -0.32, "rev-vdW-DF2": -0.33, "RPBE-D3": -0.43, "HSE06-D3": -0.54, "ωB97M-V": -0.41}, {"member": "SiMe4", "note": "0.7 per nm²; no bond to the surface; its class is unchecked against measurements", "r²SCAN+rVV10": -0.34, "rev-vdW-DF2": -0.34, "RPBE-D3": -0.44, "HSE06-D3": -0.56, "ωB97M-V": -0.42}, {"member": "SiMe3Cl", "note": "0.7 per nm²; no bond to the surface; its class is unchecked against measurements", "r²SCAN+rVV10": -0.36, "rev-vdW-DF2": -0.36, "RPBE-D3": -0.45, "HSE06-D3": -0.6, "ωB97M-V": -0.46}, {"member": "SiMe3(NMe2)", "note": "0.7 per nm²; no bond to the surface; its class is unchecked against measurements", "r²SCAN+rVV10": -0.53, "rev-vdW-DF2": -0.53, "RPBE-D3": -0.63, "HSE06-D3": -0.8, "ωB97M-V": -0.66}, {"member": "SiMe3(NHSiMe3)", "note": "0.7 per nm²; no bond to the surface; its class is unchecked against measurements", "r²SCAN+rVV10": -0.52, "rev-vdW-DF2": -0.53, "RPBE-D3": -0.68, "HSE06-D3": -0.89, "ωB97M-V": -0.66}], "agreement": {"margin": 0.05, "all methods": {"on_each_member's_sign": {"agree": 5, "disagree": 0}, "on_each_pair's_order": {"agree": 6, "disagree": 0, "too_close_to_tell": 4}}, "rev-vdW-DF2 against r²SCAN+rVV10": {"on_each_member's_sign": {"agree": 5, "disagree": 0}, "on_each_pair's_order": {"agree": 6, "disagree": 0, "too_close_to_tell": 4}, "mean_difference": -0.004, "mean_absolute_difference_as_percent_of_the_mean_size": 1.0, "mean_absolute_difference_in_changes_between_members_as_percent_of_their_mean_size": 5.0}, "RPBE-D3 against r²SCAN+rVV10": {"on_each_member's_sign": {"agree": 5, "disagree": 0}, "on_each_pair's_order": {"agree": 6, "disagree": 0, "too_close_to_tell": 4}, "mean_difference": -0.112, "mean_absolute_difference_as_percent_of_the_mean_size": 27.1, "mean_absolute_difference_in_changes_between_members_as_percent_of_their_mean_size": 25.0}, "HSE06-D3 against r²SCAN+rVV10": {"on_each_member's_sign": {"agree": 5, "disagree": 0}, "on_each_pair's_order": {"agree": 6, "disagree": 0, "too_close_to_tell": 4}, "mean_difference": -0.264, "mean_absolute_difference_as_percent_of_the_mean_size": 63.8, "mean_absolute_difference_in_changes_between_members_as_percent_of_their_mean_size": 58.3}, "ωB97M-V against r²SCAN+rVV10": {"on_each_member's_sign": {"agree": 5, "disagree": 0}, "on_each_pair's_order": {"agree": 6, "disagree": 0, "too_close_to_tell": 4}, "mean_difference": -0.108, "mean_absolute_difference_as_percent_of_the_mean_size": 26.1, "mean_absolute_difference_in_changes_between_members_as_percent_of_their_mean_size": 26.7}}}]}